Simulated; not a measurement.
{"property": "how strain changes a point defect's energies", "host": "germanium", "formula": "Ge", "defect": "an interstitial F paired with an interstitial O", "symbol": "F_i–O_i", "method": "Plane-wave PAW DFT, in a supercell of 256 sites with one k-point away from Γ, Gaussian smearing of 0.01 eV and no symmetry, at 0 K and without vibrations, dispersion or spin–orbit coupling. Each charge starts from its own lowest site, structure and spin, which a search of many sites, rebonded shapes and random moves had found in r²SCAN and HSE06, without strain and with an older build. HSE06 relaxed the atoms to 0.005 eV/Å without strain, and to 0.01 at each strain of the series. DD-r²SCAN and r²SCAN each moved the atoms again, without strain. Each method has its own lattice and elastic constants, and its cutoff's middle is 510 eV in HSE06, 570 eV in DD-r²SCAN and 570 eV in r²SCAN. DD-r²SCAN is a dielectric-dependent global hybrid on r²SCAN, whose 5.8% of exact exchange is the inverse of r²SCAN's optical permittivity. Each relaxed cell was searched for lower electronic states. A strained one starts from the unstrained structure and magnetic order, so another form may come lower under strain. Dipoles come from the stress less the perfect supercell's, averaged over the defect's own symmetry. Charged formation energies have Kumagai and Oba's correction, with r²SCAN's static permittivity and its slope in the strain. Their dipoles take the band edge's own slope, in place of the program's estimated offset.", "known_error": "Against measurements, and as a share of their mean size, HSE06 missed the volumes of 12 dopants in Si, Ge, GaAs and diamond by 20% on average, the pressure shifts of 16 levels in Si, Ge, GaAs and InP by 19%, and the traceless dipoles of 6 defects in Si and diamond by 26%, with every clear sign right. Most of those levels' shifts are largely the band's own. No other host was checked, and so no oxide or nitride.", "definitions": "Strain and stress are positive in tension. The conventional cell's a lies along x and its b in the plane of x and y, and tensors are listed as xx, yy, zz, yz, xz and xy. The elastic dipole is minus the formation energy's slope in the strain, with the atoms' chemical potentials fixed. The relaxation volume is that energy's slope in the pressure, where 1 Å³ is 6.24 meV/GPa. It's the crystal's change of volume at a fixed number of sites. An atom's listed neighbours are only its nearest, and may leave out bonds that are over about a tenth longer. A charged defect's values depend on where its electrons go, and have the Fermi level tied to the valence band's top unless they name the conduction band. Where a strain splits either edge, dipoles and slopes take its mean, while the series takes the highest valence state and the lowest conduction one. Germanium's gap and conduction edge are taken at L, as in the real crystal, though a method can put Γ lower. Under biaxial strain the crystal is a film on the named plane with a free face, and under uniaxial stress a bar along the named direction with free sides, both by linear elasticity. Slopes are for the printed orientation under each equivalent plane or direction. The series takes at each sign the one that lowers the energy most, as if the defect could turn. Each charge is oriented and turned by itself, so the difference of two charges' printed slopes needn't be a level's.", "notes": ["In this host relaxation volumes, and the slopes that follow from them, depend on the supercell's size. In r²SCAN a larger supercell changed 9 of 13 tested states' relaxation volumes in this host by 12 to 36%."], "host_crystal": {"space_group": "Fd-3m", "a_b_c_Å": {"HSE06": [5.686, 5.686, 5.686], "DD-r²SCAN": [5.667, 5.667, 5.667], "r²SCAN": [5.676, 5.676, 5.676]}, "volume_per_atom_Å3": {"HSE06": 22.98, "DD-r²SCAN": 22.75, "r²SCAN": 22.86}, "bulk_modulus_GPa": {"HSE06": 72, "DD-r²SCAN": 74, "r²SCAN": 72}, "elastic_constants_in_HSE06_GPa": {"C11": 128, "C12": 44, "C44": 68}, "band_gap_eV": {"HSE06": 0.74, "DD-r²SCAN": 0.67, "r²SCAN": 0.43}, "gap_under_pressure_meV_per_GPa": {"HSE06": 51.2, "DD-r²SCAN": 48.4, "r²SCAN": 46.5}, "dipole_to_add_per_unit_charge_for_the_conduction_band_in_HSE06_eV": [3.7, 3.7, 3.7, 0.0, 0.0, 0.0]}, "states": [{"charge": 1, "net_spin_μB": 0, "structure_in_HSE06": {"point_group_within_0.04_Å": "m", "in_words": "One F lies between the sites, with 2 Ge at 1.86 to 1.99 Å. One O lies between the sites, with 2 Ge at 1.75 to 1.81 Å. One Ge has 1 O at 1.75 Å, 1 F at 1.86 Å and 2 Ge at 2.42 Å, and lies 0.62 Å from a site of Ge, which in the perfect crystal has 4 neighbours at a mean 2.46 Å. The host's other largest moves are Ge by 0.56 Å, Ge by 0.38 Å and Ge by 0.31 Å.", "nearest_atoms_Å": ["F 0.94 0.25 0.94", "O -0.61 -0.98 -0.61", "Ge -0.33 0.73 -0.33", "Ge -1.81 -1.59 -1.81", "Ge 1.55 -1.54 1.55", "Ge -1.83 1.75 1.27", "Ge 1.27 1.75 -1.83", "Ge 2.84 0.11 2.84"]}, "Bader_charges_and_volumes_in_HSE06": "F -0.81 e and 12.7 Å³; O -1.30 e and 16.0 Å³; Ge +1.04 e and 16.7 Å³", "elastic_dipole_eV": {"HSE06": [11.4, 12.2, 11.4, 0.1, 3.9, 0.1], "DD-r²SCAN": [11.5, 12.2, 11.5, 0.1, 3.9, 0.1], "r²SCAN": [11.3, 12.0, 11.3, 0.0, 3.7, 0.0]}, "relaxation_volume_Å3": {"HSE06": 26.0, "DD-r²SCAN": 25.5, "r²SCAN": 25.8}, "relaxation_volume_with_the_Fermi_level_at_the_conduction_band_Å3": {"HSE06": 34.2, "DD-r²SCAN": 33.3, "r²SCAN": 33.2}, "slopes_of_the_formation_energy": {"meV_per_%_of_biaxial_strain": {"(0 0 1), (1 0 0)": {"HSE06": -157, "DD-r²SCAN": -157, "r²SCAN": -155}, "(0 1 0)": {"HSE06": -144, "DD-r²SCAN": -145, "r²SCAN": -142}}, "meV_per_%_of_strain_under_uniaxial_stress": {"[1 1 0], [0 1 1]": {"HSE06": -78, "DD-r²SCAN": -77, "r²SCAN": -76}, "[1 -1 0], [0 1 -1]": {"HSE06": -76, "DD-r²SCAN": -76, "r²SCAN": -75}, "[1 0 -1]": {"HSE06": -30, "DD-r²SCAN": -31, "r²SCAN": -32}, "[1 0 1]": {"HSE06": -111, "DD-r²SCAN": -110, "r²SCAN": -108}}}}, {"charge": -1, "net_spin_μB": 0, "structure_in_HSE06": {"point_group_within_0.04_Å": "m", "in_words": "One O lies between the sites, with 2 Ge at 1.77 to 1.78 Å. One F lies between the sites, with 1 Ge at 2.12 Å and 1 Ge at 2.44 Å. The host's other largest moves are Ge by 0.46 Å and Ge by 0.33 Å.", "nearest_atoms_Å": ["O -0.42 1.16 -0.42", "F 0.42 -1.16 0.42", "Ge 0.80 1.59 0.80", "Ge -0.98 -0.43 -0.98", "Ge 2.00 -0.16 2.00"]}, "Bader_charges_and_volumes_in_HSE06": "O -1.31 e and 14.8 Å³; F -0.85 e and 12.2 Å³", "elastic_dipole_eV": {"HSE06": [7.8, 7.2, 7.8, 4.1, 3.6, 4.1], "DD-r²SCAN": [7.9, 7.2, 7.9, 4.3, 3.8, 4.3], "r²SCAN": [7.7, 7.1, 7.7, 4.2, 3.7, 4.2]}, "relaxation_volume_Å3": {"HSE06": 16.8, "DD-r²SCAN": 16.7, "r²SCAN": 16.8}, "relaxation_volume_with_the_Fermi_level_at_the_conduction_band_Å3": {"HSE06": 8.6, "DD-r²SCAN": 8.9, "r²SCAN": 9.3}, "slopes_of_the_formation_energy": {"meV_per_%_of_biaxial_strain": {"(0 0 1), (1 0 0)": {"HSE06": -95, "DD-r²SCAN": -96, "r²SCAN": -94}, "(0 1 0)": {"HSE06": -106, "DD-r²SCAN": -108, "r²SCAN": -105}}, "meV_per_%_of_strain_under_uniaxial_stress": {"[1 1 0], [0 1 1], [1 0 1]": {"HSE06": -89, "DD-r²SCAN": -91, "r²SCAN": -89}, "[1 -1 0], [0 1 -1]": {"HSE06": -4, "DD-r²SCAN": -3, "r²SCAN": -4}, "[1 0 -1]": {"HSE06": -15, "DD-r²SCAN": -14, "r²SCAN": -14}}}}], "levels": [{"transition": "(+1/-1)", "notes": ["In r²SCAN it lies outside the gap."], "above_the_valence_band_eV": {"HSE06": 0.2, "DD-r²SCAN": 0.1, "r²SCAN": -0.01}, "growth_of_its_distance_from_the_valence_band_meV_per_GPa": {"HSE06": -29, "DD-r²SCAN": -28, "r²SCAN": -28}, "growth_of_its_distance_from_the_conduction_band_meV_per_GPa": {"HSE06": 80, "DD-r²SCAN": 76, "r²SCAN": 75}}], "agreement_of_the_methods": "Each of the defect's volumes and slopes has 3 methods. Of the 16 that aren't close to zero, they agree on every sign, and their range is a median 2% of the largest size. They agree on the order of the charges' volumes.", "series_in_HSE06": {"hydrostatic_pressure": {"volume_change_%": [-1.5, 0.0, 1.5], "pressure_GPa": [1.12, 0.0, -1.04], "band_gap_eV": [0.796, 0.74, 0.686], "charge_+1": {"change_in_formation_energy_meV": [177, 0, -174], "the_same_at_the_conduction_band_meV": [233, 0, -228], "mean_distance_from_F_to_its_2_nearest_Ge_Å": [1.924, 1.925, 1.926], "mean_distance_from_O_to_its_2_nearest_Ge_Å": [1.778, 1.777, 1.776]}, "charge_-1": {"change_in_formation_energy_meV": [114, 0, -111], "mean_distance_from_O_to_its_2_nearest_Ge_Å": [1.774, 1.775, 1.776], "mean_distance_from_F_to_its_1_nearest_Ge_Å": [2.136, 2.12, 2.097]}, "(+1/-1)_above_the_valence_band_eV": [0.169, 0.201, 0.232]}, "biaxial_strain_on_(0 0 1)_unless_another_is_named": {"strain_%": [-2.0, -1.0, 0.0, 1.0, 2.0], "stress_GPa": [-3.05, -1.47, 0.0, 1.36, 2.62], "volume_change_per_unit_strain": 1.3, "band_gap_eV": [0.714, 0.735, 0.74, 0.598, 0.45], "rise_of_the_valence_top_beyond_its_mean_slope_meV": [102, 49, 0, 90, 178], "what_spin–orbit_coupling_would_add_to_that_rise_meV": [1, 1, 0, -35, -53], "charge_+1": {"plane": ["(0 1 0)", "(0 1 0)", null, "(0 0 1)", "(0 0 1)"], "change_in_formation_energy_meV": [383, 191, 0, -68, -141], "the_same_at_the_conduction_band_meV": [357, 186, 0, -210, -431], "mean_distance_from_F_to_its_2_nearest_Ge_Å": [1.93, 1.927, 1.925, 1.928, 1.93], "mean_distance_from_O_to_its_2_nearest_Ge_Å": [1.779, 1.778, 1.777, 1.777, 1.776]}, "charge_-1": {"plane": ["(0 0 1)", "(0 0 1)", null, "(0 1 0)", "(0 1 0)"], "change_in_formation_energy_meV": [88, 46, 0, -194, -384], "mean_distance_from_O_to_its_2_nearest_Ge_Å": [1.773, 1.774, 1.775, 1.776, 1.777], "mean_distance_from_F_to_its_1_nearest_Ge_Å": [2.153, 2.139, 2.12, 2.112, 2.103]}, "(+1/-1)_above_the_valence_band_eV": [0.053, 0.129, 0.201, 0.137, 0.079]}, "uniaxial_stress_along_[1 1 0]_unless_another_is_named": {"strain_%": [-1.0, 0.0, 1.0], "stress_GPa": [-1.42, 0.0, 1.35], "volume_change_per_unit_strain": 0.64, "band_gap_eV": [0.639, 0.74, 0.615], "rise_of_the_valence_top_beyond_its_mean_slope_meV": [68, 0, 43], "what_spin–orbit_coupling_would_add_to_that_rise_meV": [-26, 0, -11], "charge_+1": {"direction": ["[1 0 -1]", null, "[1 0 1]"], "change_in_formation_energy_meV": [97, 0, -69], "the_same_at_the_conduction_band_meV": [-4, 0, -194], "mean_distance_from_F_to_its_2_nearest_Ge_Å": [1.924, 1.925, 1.923], "mean_distance_from_O_to_its_2_nearest_Ge_Å": [1.776, 1.777, 1.776]}, "charge_-1": {"direction": ["[1 -1 0]", null, "[1 1 0]"], "change_in_formation_energy_meV": [-64, 0, -133], "mean_distance_from_O_to_its_2_nearest_Ge_Å": [1.775, 1.775, 1.776], "mean_distance_from_F_to_its_1_nearest_Ge_Å": [2.113, 2.12, 2.095]}, "(+1/-1)_above_the_valence_band_eV": [0.12, 0.201, 0.169]}}, "run_times": ["HSE06 relaxation and search for lower states of the perfect supercell, in the DFT code (256 atoms): 115 s on one H200.", "HSE06 relaxation and search for lower states, in the DFT code (258 atoms): 140 s on one H100.", "HSE06 relaxations and searches for lower states under strain of the perfect supercell, in the DFT code, 3 runs (256 atoms): 223 to 445 s each on one H100.", "HSE06 relaxations and searches for lower states under strain of the perfect supercell, in the DFT code, 4 runs (256 atoms): 217 to 415 s each on one H200.", "HSE06 relaxations and searches for lower states under strain, in the DFT code, 2 runs (258 atoms): 1,002 to 1,023 s each on one H200.", "HSE06 relaxation and search for lower states, in the DFT code (258 atoms): 130 s on one H200.", "DD-r²SCAN relaxation and search for lower states of the perfect supercell, in the DFT code (256 atoms): 132 s on one H200.", "DD-r²SCAN relaxation and search for lower states, in the DFT code, 2 runs (258 atoms): 145 to 146 s each on one H200.", "r²SCAN relaxation and search for lower states of the perfect supercell, in the DFT code (256 atoms): 295 s on 32 vCPUs (AMD EPYC).", "r²SCAN relaxation and search for lower states, in the DFT code, 2 runs (258 atoms): 399 to 472 s each on 32 vCPUs (AMD EPYC)."]}